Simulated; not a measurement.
{"formula": "Y3O2F5", "space_group": "Pnma", "property": "phonon spectrum", "method": {"name": "harmonic phonons by finite displacements in r²SCAN", "program": "The DFT code for the forces and phonopy 4.13 for the interpolation, with our own scripts for the force constants and sums", "known_error": "In our tests of r²SCAN on insulators without moments, the highest optical frequency at Γ, without any longitudinal shift, was typically 1.3% from the measured one (91 crystals) and the entropy at 298 K 1.2% (62), with nine in ten within about 6 and 4%, but one soft polar mode was 30% too low."}, "notes": ["The force constants are from frozen waves at 8 distinct wavevectors, on a superlattice that is at least 10 Å across.", "The LO–TO splitting is from Born charges and ε∞ found by perturbation theory with r²SCAN.", "The optical frequencies at Γ are without the shift of the longitudinal modes.", "The sums over the modes are given whether or not the crystal survives to each temperature, and leave out anharmonicity and thermal expansion.", "An instability between the calculated wavevectors could be missed, as could a weak one to a uniform strain.", "The Debye temperature is that of a Debye spectrum with the same mean frequency, and can lie far from the usual one, which rests on the sound waves.", "The dispersion's lines are in the reciprocal axes of the conventional cell, and run from Γ up to the wave that doubles the primitive cell. A point with * is interpolated, which is least sure for the lowest branches, and can make a real mode imaginary. At ζ = 0 the longitudinal modes have their shift for that direction. Only the lowest and the highest modes are listed, and … stands for the rest.", "Wavevectors q are in the reciprocal axes of the conventional cell.", "The remaining notes are on the crystal's structure and ground state.", "The gap of a halide in r²SCAN is typically 25 to 35% too narrow, by our tests."], "structure": {"cell": {"a": 5.633, "b": 17.103, "c": 5.382}, "sites": [["Y", "4c", 0.2382, 0.25, 0.041], ["Y", "8d", 0.1759, 0.0973, 0.4626], ["O", "8d", 0.0365, 0.6682, 0.7962], ["F", "4c", 0.1156, 0.25, 0.6363], ["F", "8d", 0.112, 0.5132, 0.7168], ["F", "8d", 0.1638, 0.6264, 0.3278]], "relaxed_in": "r²SCAN", "starting_structure": "a guess, made by putting other elements into another crystal's structure, and relaxing or resizing it with learned potentials"}, "values": {"has_imaginary_modes": false, "highest_frequency_cm-1": 626, "optical_frequencies_at_gamma_cm-1": [48, 50, 60, 68, 82, 83, 84, 99, 109, 114, 117, 118, 124, 131, 131, 138, 150, 154, 154, 158, 161, 166, 170, 170, 174, 180, 180, 180, 185, 188, 188, 190, 194, 201, 206, 210, 211, 214, 219, 219, 223, 223, 227, 228, 233, 235, 237, 244, 247, 247, 248, 251, 255, 261, 263, 265, 275, 275, 280, 281, 282, 284, 286, 286, 287, 293, 297, 300, 307, 316, 317, 320, 324, 325, 325, 326, 328, 333, 336, 346, 350, 351, 359, 360, 365, 372, 375, 376, 380, 380, 387, 393, 395, 398, 401, 409, 410, 411, 434, 437, 447, 449, 463, 466, 471, 474, 475, 526, 526, 528, 565, 569, 589, 590, 591, 593, 593], "highest_longitudinal_frequency_at_gamma_cm-1": 626, "frequencies_at_zone_boundary_cm-1": {"q = (0, 1/2, 0)": [26, 26, 30, 30, 57, 57, 77, 77, 91, 91, 108, 108, 113, 113, 116, 116, 130, 130, 145, 145, 160, 160, 161, 161, 170, 170, 176, 176, 180, 180, 181, 181, 185, 185, 192, 192, 201, 201, 216, 216, 218, 218, 224, 224, 224, 224, 233, 233, 235, 235, 244, 244, 245, 245, 257, 257, 264, 264, 273, 273, 275, 275, 281, 281, 286, 286, 287, 287, 295, 295, 303, 303, 319, 319, 325, 325, 325, 325, 326, 326, 334, 334, 349, 349, 359, 359, 371, 371, 374, 374, 380, 380, 389, 389, 399, 399, 401, 401, 413, 413, 435, 435, 448, 448, 464, 464, 473, 473, 475, 475, 526, 526, 567, 567, 590, 590, 590, 590, 593, 593], "q = (0, 0, 1/2)": [66, 66, 77, 77, 93, 93, 104, 104, 110, 110, 113, 113, 125, 125, 126, 126, 132, 132, 142, 142, 154, 154, 156, 156, 167, 167, 180, 180, 181, 181, 188, 188, 190, 190, 195, 195, 200, 200, 204, 204, 210, 210, 212, 212, 228, 228, 230, 230, 233, 233, 243, 243, 248, 248, 252, 252, 256, 256, 262, 262, 268, 268, 272, 272, 286, 286, 293, 293, 298, 298, 301, 301, 314, 314, 320, 320, 337, 337, 339, 339, 343, 343, 349, 349, 352, 352, 363, 363, 372, 372, 386, 386, 386, 386, 400, 400, 405, 405, 406, 406, 421, 421, 426, 426, 461, 461, 463, 463, 514, 514, 544, 544, 558, 558, 577, 577, 580, 580, 595, 595], "q = (1/2, 0, 1/2)": [69, 69, 89, 89, 99, 99, 115, 115, 118, 118, 121, 121, 133, 133, 137, 137, 140, 140, 140, 140, 144, 144, 144, 144, 149, 149, 156, 156, 158, 158, 164, 164, 173, 173, 179, 179, 195, 195, 196, 196, 213, 213, 217, 217, 224, 224, 227, 227, 240, 240, 241, 241, 259, 259, 260, 260, 263, 263, 270, 270, 284, 284, 285, 285, 290, 290, 292, 292, 303, 303, 305, 305, 316, 316, 322, 322, 337, 337, 340, 340, 351, 351, 363, 363, 367, 367, 374, 374, 383, 383, 389, 389, 405, 405, 405, 405, 407, 407, 412, 412, 447, 447, 450, 450, 451, 451, 452, 452, 523, 523, 527, 527, 535, 535, 542, 542, 578, 578, 587, 587], "q = (0, 1/2, 1/2)": [70, 70, 71, 71, 94, 94, 104, 104, 110, 110, 116, 116, 121, 121, 130, 130, 134, 134, 143, 143, 147, 147, 159, 159, 168, 168, 176, 176, 184, 184, 187, 187, 192, 192, 196, 196, 199, 199, 204, 204, 209, 209, 214, 214, 227, 227, 232, 232, 232, 232, 244, 244, 246, 246, 250, 250, 259, 259, 266, 266, 267, 267, 272, 272, 288, 288, 290, 290, 294, 294, 303, 303, 317, 317, 319, 319, 336, 336, 341, 341, 344, 344, 347, 347, 352, 352, 364, 364, 374, 374, 380, 380, 396, 396, 397, 397, 404, 404, 405, 405, 421, 421, 426, 426, 461, 461, 463, 463, 514, 514, 542, 542, 561, 561, 574, 574, 582, 582, 594, 594], "q = (1/2, 0, 0)": [74, 74, 94, 94, 97, 97, 107, 107, 112, 112, 119, 119, 121, 121, 137, 137, 141, 141, 145, 145, 146, 146, 155, 155, 156, 156, 159, 159, 172, 172, 184, 184, 193, 193, 197, 197, 208, 208, 218, 218, 222, 222, 226, 226, 229, 229, 233, 233, 233, 233, 241, 241, 245, 245, 250, 250, 251, 251, 252, 252, 266, 266, 272, 272, 289, 289, 296, 296, 298, 298, 300, 300, 308, 308, 319, 319, 326, 326, 333, 333, 348, 348, 355, 355, 358, 358, 361, 361, 373, 373, 375, 375, 399, 399, 404, 404, 407, 407, 414, 414, 447, 447, 449, 449, 454, 454, 459, 459, 533, 533, 540, 540, 541, 541, 560, 560, 590, 590, 605, 605], "q = (1/2, 1/2, 1/2)": [77, 77, 77, 77, 108, 108, 108, 108, 121, 121, 121, 121, 132, 132, 132, 132, 143, 143, 143, 143, 145, 145, 145, 145, 149, 149, 149, 149, 163, 163, 163, 163, 176, 176, 176, 176, 193, 193, 193, 193, 218, 218, 218, 218, 225, 225, 225, 225, 240, 240, 240, 240, 259, 259, 259, 259, 267, 267, 267, 267, 283, 283, 283, 283, 291, 291, 291, 291, 304, 304, 304, 304, 320, 320, 320, 320, 338, 338, 338, 338, 355, 355, 355, 355, 372, 372, 372, 372, 388, 388, 388, 388, 401, 401, 401, 401, 411, 411, 411, 411, 449, 449, 449, 449, 451, 451, 451, 451, 525, 525, 525, 525, 538, 538, 538, 538, 583, 583, 583, 583], "q = (1/2, 1/2, 0)": [83, 83, 83, 83, 104, 104, 104, 104, 113, 113, 113, 113, 131, 131, 131, 131, 141, 141, 141, 141, 152, 152, 152, 152, 157, 157, 157, 157, 183, 183, 183, 183, 190, 190, 190, 190, 217, 217, 217, 217, 221, 221, 221, 221, 230, 230, 230, 230, 239, 239, 239, 239, 247, 247, 247, 247, 252, 252, 252, 252, 268, 268, 268, 268, 293, 293, 293, 293, 299, 299, 299, 299, 312, 312, 312, 312, 332, 332, 332, 332, 350, 350, 350, 350, 360, 360, 360, 360, 374, 374, 374, 374, 401, 401, 401, 401, 411, 411, 411, 411, 448, 448, 448, 448, 457, 457, 457, 457, 535, 535, 535, 535, 552, 552, 552, 552, 598, 598, 598, 598]}, "dispersion_cm-1": {"(ζ, 0, 0)": {"ζ = 0": [0, 0, 0, 48, 50, 60, 68, 82, 83, 84, 99, 109, 114, 117, 118, 124, 131, "…", 589, 590, 591, 593, 626], "ζ = 1/4*": [50, 55, 70, 75, 77, 78, 83, 84, 89, 110, 116, 120, 122, 123, 130, "…", 570, 590, 590, 596, 618], "ζ = 1/2": [74, 74, 94, 94, 97, 97, 107, 107, 112, 112, 119, 119, 121, 121, 137, 137, 141, 141, 145, 145, 146, 146, 155, 155, 156, 156, 159, 159, 172, 172, "…", 540, 540, 541, 541, 560, 560, 590, 590, 605, 605]}, "(0, ζ, 0)": {"ζ = 0": [0, 0, 0, 48, 50, 60, 79, 82, 84, 99, 104, 109, 114, 117, 118, 124, 131, 131, "…", 590, 590, 591, 593, 593], "ζ = 1/4*": [13, 15, 27, 39, 45, 68, 77, 81, 84, 97, 105, 110, 114, 115, 115, "…", 590, 590, 591, 593, 593], "ζ = 1/2": [26, 26, 30, 30, 57, 57, 77, 77, 91, 91, 108, 108, 113, 113, 116, 116, 130, 130, 145, 145, 160, 160, 161, 161, 170, 170, 176, 176, 180, 180, "…", 526, 526, 567, 567, 590, 590, 590, 590, 593, 593]}, "(0, 0, ζ)": {"ζ = 0": [0, 0, 0, 48, 50, 60, 68, 82, 83, 84, 99, 109, 114, 117, 118, 124, 131, 131, "…", 590, 591, 593, 593, 602], "ζ = 1/4*": [41, 57, 68, 68, 74, 83, 86, 88, 89, 92, 109, 114, 114, 122, 125, "…", 579, 583, 588, 596, 599], "ζ = 1/2": [66, 66, 77, 77, 93, 93, 104, 104, 110, 110, 113, 113, 125, 125, 126, 126, 132, 132, 142, 142, 154, 154, 156, 156, 167, 167, 180, 180, 181, 181, "…", 544, 544, 558, 558, 577, 577, 580, 580, 595, 595]}}, "density_of_states": {"bin_width_cm-1": 40, "percent_of_modes": [0, 3, 6, 12, 10, 11, 11, 10, 9, 8, 6, 5, 1, 5, 4, 0]}, "mean_frequency_cm-1": 287, "mean_frequency_by_element_cm-1": {"Y": 202, "O": 442, "F": 276}, "debye_temperature_of_the_mean_frequency_K": 551, "widest_gap_cm-1": 7, "branch_groups": [{"branches": 100, "range_cm-1": [0, 414], "kinetic_energy_percent": {"F": 55, "Y": 35}}, {"branches": 20, "range_cm-1": [421, 626], "kinetic_energy_percent": {"O": 70, "F": 24}}], "zero_point_energy_meV_per_atom": 53.4, "vibrational_free_energy_meV_per_atom": {"50 K": 53, "100 K": 52, "200 K": 41, "298 K": 22, "600 K": -74, "1000 K": -260}, "vibrational_entropy_J_per_K_mol_atoms": {"50 K": 1.2, "100 K": 5.2, "200 K": 14.6, "298 K": 22.3, "600 K": 38.1, "1000 K": 50.5}, "isochoric_heat_capacity_J_per_K_mol_atoms": {"50 K": 3.0, "100 K": 9.3, "200 K": 17.5, "298 K": 20.9, "600 K": 23.8, "1000 K": 24.5}, "isochoric_specific_heat_at_298_K_J_per_g_K": 0.531, "mean_on_site_force_constant_N_per_m": {"Y": 261, "O": 197, "F": 99}, "rms_displacement_along_one_axis_at_298_K_Å": {"Y": 0.067, "O": 0.074, "F": 0.106}, "rms_displacement_along_one_axis_at_0_K_Å": {"Y": 0.035, "O": 0.053, "F": 0.063}, "rms_displacement_by_axis_at_298_K_Å": {"Y": {"a": 0.063, "b": 0.071, "c": 0.065}, "O": {"a": 0.069, "b": 0.074, "c": 0.077}, "F": {"a": 0.105, "b": 0.112, "c": 0.1}}}, "ground_state": {"method": "r²SCAN", "program": "dft", "energy_above_hull_meV_per_atom": 0, "magnetic_order": "none"}, "notes_on_the_results": {"notes": ["The zone's boundary is listed only where a wave doubles the cell. The softest mode there has 67% of its kinetic energy on Y and 27% on F, and moves the atoms mostly along c."]}, "run_times": {"this_property": ["r²SCAN single point (40 atoms, 32 k-points): 43 s on 4 vCPUs (AMD EPYC).", "r²SCAN single point, 141 runs: from 16 s (40 atoms, 32 k-points) to 53 s (80 atoms, 16 k-points) on 16 vCPUs (AMD EPYC), summing to 74 min.", "r²SCAN DFPT permittivity and Born charges with their ground state (40 atoms, 18 k-points, further k-points of its own for the field's response): 24 s on 16 vCPUs (AMD EPYC).", "phonopy, phonon spectrum and thermal properties from given force constants (40 atoms): 8 s on 4 vCPUs (AMD EPYC).", "phonopy, phonon density of states from given force constants (40 atoms): 3 s on 4 vCPUs (AMD EPYC).", "phonopy, phonon dispersion from given force constants (40 atoms): 2 s on 4 vCPUs (AMD EPYC).", "Together these used 20 vCPU-hours."]}}